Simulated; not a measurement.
{"series": "Adsorption of SiMe2(NMe2)2 on NHx-ended nitrides", "what_changes": "the nitride", "about": "These values are gathered from the members' own records, and the series may have further members that aren't given here. A pair of members is compared in the methods that have both. The methods disagree on it if two put it in opposite orders, each by more than any stated margin, and it's otherwise too close to tell if one is within that margin. Signs are counted likewise. A percentage is null where the mean size is within the margin. Agreement between methods doesn't show that they're right.", "quantities": [{"quantity": "adsorption energy, in eV", "methods_and_checks": ["Plane-wave PAW DFT, with one adsorbate in a periodic slab's cell. A learned potential proposed the poses, r²SCAN+rVV10 relaxed the best, and the other functionals took its lowest structure, which they relaxed again on metals and left as it was elsewhere, so another form may be lower in them. Each value is for the lowest structure found in which the adsorbate stays whole, counted from the clean slab and the free adsorbate, and is negative for binding. A member that reacted in every start, or in effect in its lowest structure, is missing. Reactions weren't searched for and no barrier was calculated, so a member with no remark on a lower product may be only metastable too. Members can also differ in their cell, as each one's coverage shows, and unlike surfaces in their slab's thickness and in how fully they're ended."], "members": [{"member": "AlN(0001), with NH₂ on three in four of the top Al atoms and NH₃ on the rest", "note": "1.0 per nm²; no bond to the surface; its class is unchecked against measurements", "r²SCAN+rVV10": -0.6, "rev-vdW-DF2": -0.5, "RPBE-D3": -0.59, "HSE06-D3": -0.59, "ωB97M-V": -0.68}, {"member": "β-Si₃N₄(0001) with 6.0 NH₂ and 6.0 NH per nm²", "note": "0.7 per nm²; hydrogen-bonded; its class is unchecked against measurements", "r²SCAN+rVV10": -0.61, "rev-vdW-DF2": -0.53, "RPBE-D3": -0.64, "HSE06-D3": -0.66, "ωB97M-V": -0.64}, {"member": "TiN(111), with a full layer of NH in the places of the next N", "note": "1.1 per nm²; no bond to the surface; its class is unchecked against measurements", "r²SCAN+rVV10": -0.64, "rev-vdW-DF2": -0.55, "vdW-DF2": -0.59}, {"member": "θ-TaN(0001), with a full layer of NH in the places of the next N", "note": "1.1 per nm²; no bond to the surface; its class is unchecked against measurements; its own record has a doubt", "r²SCAN+rVV10": -0.66, "rev-vdW-DF2": -0.54, "vdW-DF2": -0.59}], "agreement": {"margin": 0.05, "all methods": {"on_each_member's_sign": {"agree": 4, "disagree": 0}, "on_each_pair's_order": {"agree": 0, "disagree": 0, "too_close_to_tell": 6}}, "rev-vdW-DF2 against r²SCAN+rVV10": {"on_each_member's_sign": {"agree": 4, "disagree": 0}, "on_each_pair's_order": {"agree": 0, "disagree": 0, "too_close_to_tell": 6}, "mean_difference": 0.0975, "mean_absolute_difference_as_percent_of_the_mean_size": 15.5, "mean_absolute_difference_in_changes_between_members_as_percent_of_their_mean_size": null}, "RPBE-D3 against r²SCAN+rVV10": {"on_each_member's_sign": {"agree": 2, "disagree": 0}, "on_each_pair's_order": {"agree": 0, "disagree": 0, "too_close_to_tell": 1}, "mean_difference": -0.01, "mean_absolute_difference_as_percent_of_the_mean_size": 3.3, "mean_absolute_difference_in_changes_between_members_as_percent_of_their_mean_size": null}, "HSE06-D3 against r²SCAN+rVV10": {"on_each_member's_sign": {"agree": 2, "disagree": 0}, "on_each_pair's_order": {"agree": 0, "disagree": 0, "too_close_to_tell": 1}, "mean_difference": -0.02, "mean_absolute_difference_as_percent_of_the_mean_size": 5.0, "mean_absolute_difference_in_changes_between_members_as_percent_of_their_mean_size": null}, "ωB97M-V against r²SCAN+rVV10": {"on_each_member's_sign": {"agree": 2, "disagree": 0}, "on_each_pair's_order": {"agree": 0, "disagree": 0, "too_close_to_tell": 1}, "mean_difference": -0.055, "mean_absolute_difference_as_percent_of_the_mean_size": 9.1, "mean_absolute_difference_in_changes_between_members_as_percent_of_their_mean_size": null}, "vdW-DF2 against r²SCAN+rVV10": {"on_each_member's_sign": {"agree": 2, "disagree": 0}, "on_each_pair's_order": {"agree": 0, "disagree": 0, "too_close_to_tell": 1}, "mean_difference": 0.06, "mean_absolute_difference_as_percent_of_the_mean_size": 9.2, "mean_absolute_difference_in_changes_between_members_as_percent_of_their_mean_size": null}}}]}